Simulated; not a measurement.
{"formula": "AlTiNbO6", "space_group": "P4_2nm", "property": "surface energy and band edges", "of": {"face": "(1 0 1)", "terminations": ["O, with Ti at 0.13 Å, O at 0.23 Å and O at 1.40 Å beneath it as cut", "O, with Al at 0.14 Å, O at 0.25 Å, O at 1.36 Å and Nb at 1.50 Å beneath it as cut"]}, "method": {"name": "r²SCAN on a slab", "program": "dft"}, "notes": ["The cut breaks 8.8 Al–O (1.90 to 1.94 Å) and 8.8 Ti–O (1.94 to 1.97 Å) bonds per nm², for the two new faces together.", "The slab's two sides differ, so its energy and stress are their means, and any pair of numbers is in the order of the terminations.", "The slab is bare and stoichiometric. A learned potential (PET-OMat) chose its cut.", "The remaining notes are on the crystal's structure and ground state.", "The gap in r²SCAN is typically 20 to 30% too narrow, by our tests."], "caution": "Some of these results are doubtful; see the notes after them.", "structure": {"cell": {"a": 4.578, "c": 8.86}, "sites": [["Al", "2a", 0, 0, 0], ["Ti", "2a", 0, 0, 0.3308], ["Nb", "2a", 0, 0, 0.666], ["O", "4c", 0.1913, 0.1913, 0.1625], ["O", "4c", 0.1953, 0.1953, 0.8384], ["O", "4c", 0.2006, 0.2006, 0.4989]], "relaxed_in": "r²SCAN", "starting_structure": "a guess, made by putting other elements into a known structure and scaling its cell", "slab": {"atoms": 90, "thickness_A": 20.3, "surface_cell": {"a": 4.58, "b": 9.97, "gamma": 90.0}}}, "values": {"mean_surface_energy_J_per_m2": null, "ionisation_energy_eV": null, "electron_affinity_eV": null}, "ground_state": {"method": "r²SCAN", "program": "dft", "energy_above_hull_meV_per_atom": 36, "magnetic_order": "none"}, "notes_on_the_results": {"notes": ["As cut, the slab has an electric field inside, from a polar cut or from charge that passes between its sides, and it wasn't relaxed. Another termination of this face needn't have one. Such a field tilts a slab's levels, and makes its energy depend on its thickness. So its figures are unreliable, and none is given as a value."], "on_the_method": {"known_error": "None applies, since it gives no value."}}, "run_times": {"this_property": ["The learned potential PET-OMat, first guess at the structure, which DFT may not use (18 atoms): 20 s on 4 vCPUs (AMD EPYC).", "The learned potential PET-OMat, screening and relaxations of candidate slabs, 4 runs (at most 128 atoms): from 2.0 min (1 face) to 9.2 min (13 faces) on 16 vCPUs (AMD EPYC), summing to 20 min.", "r²SCAN relaxation in a fixed cell, 4 runs (cell with vacuum): from 32 s (72 atoms, 6 k-points, 6 steps) to 83 s (108 atoms, 6 k-points, 8 steps) on 16 vCPUs (Intel Xeon), summing to 3.6 min.", "r²SCAN single point, 10 runs: from 24 s (54 atoms, 15 k-points, cell with vacuum) to 9.8 min (108 atoms, 60 k-points, cell with vacuum) on 16 vCPUs, summing to 24 min.", "r²SCAN single point, 6 runs: from 18 s (18 atoms, 96 k-points) to 63 s (72 atoms, 4 k-points, cell with vacuum) on 4 vCPUs (Intel Xeon), summing to 3.3 min.", "r²SCAN single point with band energies, 2 runs (cell with vacuum): 1.9 min (108 atoms, 12 k-points, bands at 16 k-points) and 3.7 min (90 atoms, 15 k-points, bands at 29 k-points) on 16 vCPUs (Intel Xeon).", "r²SCAN single point with band energies (18 atoms, 75 k-points, bands at 1 k-point): 14 s on 4 vCPUs (Intel Xeon).", "HSE06 single point with band energies (18 atoms, 75 k-points, bands at 1 k-point): 37 s on 16 vCPUs (Intel Xeon).", "HSE06 single point, 2 runs (cell with vacuum): 2.0 min (54 atoms, 6 k-points) and 2.2 min (72 atoms, 4 k-points) on 16 vCPUs (Intel Xeon).", "Together these used 16 vCPU-hours.", "These runs were for 4 cuts of its faces together."]}}